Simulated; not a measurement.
{"formula": "HfCrAs2", "space_group": "P-3m1", "property": "orbital make-up of the electronic states", "method": {"name": "r²SCAN, with Löwdin's projections of the states", "program": "our DFT code", "known_error": "In our tests on 61 crystals, our DFT code and VASP agreed within 0.05 eV on a centre and 1 point on a share nine times in ten, but another choice of orbitals often changes a share by 10 to 60% of itself, and typically moves a centre by 0.1 eV, or by 0.3 for an early metal's d and 0.7 for a metal's p."}, "notes": ["Our DFT code projects the states on free atoms' orbitals, made orthogonal by Löwdin's method, and our own script averages over energy, so counts and shares are approximate.", "A shell's centre is the mean energy of the middle 80% of its filled states, over all its element's atoms, and its marks are the means around their 10% and 90% points. Its count includes its share of the bonds, so a formally empty shell has one too.", "Energies are from the Fermi level, and states are counted down to −17 eV. A shell may have gaps between its marks, so its centre is a mean and needn't be a level. Weight in a distant band can pull a mark far out, and the centre too.", "Densities of states are of both spins, and are converged to about 5%, except beside narrow peaks and in dips. Those at the Fermi level are averaged over about 0.1 eV, so beside a steep edge they take in its tail.", "The rest of the states lies in shells that aren't named, such as most elements' outer s, or in no orbital, as between the atoms. Most metals' empty p shells aren't projected on, so their neighbours' counts and shares take in part of that weight.", "These states are calculated without spin–orbit coupling, which would split Hf 5d.", "The remaining notes are on the crystal's structure and ground state.", "r²SCAN can give a metal moments that are too large, or that the real one lacks, and can choose the wrong order."], "structure": {"cell": {"a": 3.708, "c": 6.211}, "sites": [["Hf", "1a", 0, 0, 0], ["Cr", "1b", 0, 0, 0.5], ["As", "2d", "1/3", "2/3", 0.2709]], "relaxed_in": "r²SCAN", "starting_structure": "a guess, made by putting other elements into another crystal's structure, and relaxing or resizing it with learned potentials"}, "values": {"filled_shells": {"Hf 5d": {"electrons_per_atom": 3.0, "centre_eV": null, "lower_mark_eV": null, "upper_mark_eV": -0.4}, "Cr 3d": {"electrons_per_atom": 4.9, "centre_eV": -2.37, "lower_mark_eV": -4.8, "upper_mark_eV": -0.8}, "As 4s": {"electrons_per_atom": 1.5, "centre_eV": -11.46, "lower_mark_eV": -12.5, "upper_mark_eV": -9.1}, "As 4p": {"electrons_per_atom": 3.8, "centre_eV": -3.53, "lower_mark_eV": -5.5, "upper_mark_eV": -1.6}}, "states_at_the_fermi_level_per_eV_per_atom": 0.35, "mean_states_per_eV_per_atom_in_ranges_from_the_fermi_level": {"−1.5 to 0 eV": 0.49, "−0.3 to 0 eV": 0.49, "0 to 0.3 eV": 0.32, "0 to 1.5 eV": 0.49}, "shares_at_the_fermi_level_percent": {"Hf 5d": 41, "Cr 3d": 33, "As 4p": 19, "As 4s": 2, "the rest": 5}, "states_at_the_fermi_level_per_eV_per_atom_of_its_element": {"Hf 5d": 0.57, "Cr 3d": 0.46, "As 4s": 0.015, "As 4p": 0.13}}, "ground_state": {"method": "r²SCAN", "program": "our DFT code", "energy_above_hull_meV_per_atom": 0, "magnetic_order": "antiferromagnetic"}, "notes_on_the_results": {"notes": ["Part of Hf 5d lies far down, among the s bands, which pull its lower mark down to −8.9 eV, and can pull its centre too, which comes out at −3.07 eV, so neither is given as a value.", "Within 1.5 eV of the Fermi level the density of states, per eV and atom and averaged over about 0.1 eV, is highest (0.95) at −1.40 eV. It stays above half of that from −1.58 to −1.18 eV, which reaches beyond those 1.5 eV. Within 1.5 eV of the Fermi level it is lowest (0.24) at −0.80 eV."]}, "run_times": {"this_property": ["Our DFT code, r²SCAN single point with density of states (8 atoms, 363 k-points, 2,400-point k-mesh for the density of states, spin-polarised): 23 s on 16 vCPUs (AMD EPYC)."]}}